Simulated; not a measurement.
{"formula": "Sr3In2Ge3O12", "space_group": "Ia-3d", "property": "lattice thermal conductivity", "of": {"temperature_K": 300}, "method": {"name": "the phonons' Boltzmann equation with three-phonon, four-phonon and isotope scattering, and wave-like tunnelling between branches, on forces from r²SCAN", "program": "The DFT code, phono3py 4.13 and FourPhonon 1.3, with our own scripts for the force constants", "known_error": "In our test of r²SCAN near 300 K on 44 crystals that are bonded in three dimensions, it lay typically 13% above single crystals' measured values and 50% above polycrystals', and one in ten was off by a factor of 2."}, "notes": ["The crystal is taken as perfectly ordered, and any mixing of its elements on one kind of site, as in a solid solution, would usually lower the conductivity, and greatly if their masses differ widely.", "The conductivity is a mean over directions, for the perfect lattice as it is at 0 K, whether or not that survives to this temperature.", "The force constants were fitted to the forces in 18 randomly displaced supercells, with Born charges found by perturbation theory with r²SCAN.", "The strongest bonds set the cubic forces' share, which says little of a loosely held atom.", "The carriers' medians are weighted by the heat that each mode carries, and that of the free path needn't be the product of the other two. These medians follow whichever modes still carry the heat, so more scattering can raise them.", "Branches are counted from the lowest at each wavevector.", "The phonons' mesh has 125 wavevectors, and a listed mode's share of the heat is that of all its equivalent wavevectors together. The modes nearest Γ also stand for the longer waves that the mesh misses, so their shares, and those of the lowest frequencies, depend on the mesh.", "Tunnelling between branches is in the conductivity, and is left out of the shares of the heat and of the medians.", "Wavevectors q are in the reciprocal axes of the conventional cell.", "The remaining notes are on the crystal's structure and ground state.", "The gap in r²SCAN is typically 20 to 30% too narrow, by our tests."], "values": {"conductivity_W_per_m_K": 6.1, "isotopically_pure_conductivity_W_per_m_K": 6.7, "conductivity_in_100_nm_grains_W_per_m_K": 3.8, "frequency_below_which_heat_is_carried_in_100_nm_grains_cm-1": {"50%": 74, "90%": 186}, "percent_of_heat_by_the_lowest_three_branches_in_100_nm_grains": 52, "lattice_thermal_diffusivity_mm2_per_s": 2.5, "isochoric_heat_capacity_MJ_per_m3_K": 2.39, "heat_carriers": {"median_free_path_nm": 73, "median_speed_km_per_s": 3.0, "median_lifetime_ps": 16, "percent_of_heat_capacity_that_carries_half_the_heat": 0.49}, "frequency_below_which_heat_is_carried_cm-1": {"50%": 47, "90%": 148}, "percent_of_heat_by_frequency_cm-1": {"0 to 25": 14, "25 to 50": 37, "50 to 75": 20, "75 to 100": 11, "100 to 125": 4, "125 to 150": 4, "150 to 175": 4, "175 to 200": 1, "200 to 225": 1, "over 225": 5}, "percent_of_heat_by_branch": {"1": 30, "2": 23, "3": 17, "4": 2, "5": 3, "6": 1, "7 to 240": 23}, "modes_that_carry_the_most_heat": [{"branch": 1, "at": "q = (1/5, 1/5, 0)", "equivalent_wavevectors": 12, "frequency_cm-1": 23, "speed_km_per_s": 3.0, "lifetime_ps": 120, "percent_of_heat": 14.4}, {"branch": 2, "at": "q = (1/5, 1/5, 0)", "equivalent_wavevectors": 12, "frequency_cm-1": 26, "speed_km_per_s": 3.6, "lifetime_ps": 48, "percent_of_heat": 8.1}, {"branch": 3, "at": "q = (1/5, 1/5, 0)", "equivalent_wavevectors": 12, "frequency_cm-1": 44, "speed_km_per_s": 5.9, "lifetime_ps": 14, "percent_of_heat": 6.6}, {"branch": 1, "at": "q = (2/5, 1/5, 1/5)", "equivalent_wavevectors": 24, "frequency_cm-1": 41, "speed_km_per_s": 3.1, "lifetime_ps": 31, "percent_of_heat": 5.9}, {"branch": 3, "at": "q = (2/5, 1/5, 1/5)", "equivalent_wavevectors": 24, "frequency_cm-1": 74, "speed_km_per_s": 4.7, "lifetime_ps": 14, "percent_of_heat": 5.9}, {"branch": 2, "at": "q = (2/5, 1/5, 1/5)", "equivalent_wavevectors": 24, "frequency_cm-1": 43, "speed_km_per_s": 3.3, "lifetime_ps": 25, "percent_of_heat": 5.3}, {"branch": 2, "at": "q = (3/5, 1/5, 0)", "equivalent_wavevectors": 24, "frequency_cm-1": 52, "speed_km_per_s": 3.1, "lifetime_ps": 20, "percent_of_heat": 3.3}, {"branch": 1, "at": "q = (3/5, 1/5, 0)", "equivalent_wavevectors": 24, "frequency_cm-1": 49, "speed_km_per_s": 2.7, "lifetime_ps": 25, "percent_of_heat": 3.3}], "heat_capacity_weighted_anharmonic_linewidth_percent_of_frequency": 1.4, "cubic_forces_at_classical_thermal_displacements_percent_of_harmonic": 16, "four_phonon_percent_of_heat_carrying_phonons_scattering": 3, "tunnelling_percent_of_conductivity": 17}, "structure": {"cell": {"a": 12.9}, "sites": [["Sr", "24c", 0.125, 0, 0.25], ["In", "16a", 0, 0, 0], ["Ge", "24d", 0.375, 0, 0.25], ["O", "96h", 0.0386, 0.0508, 0.656]], "relaxed_in": "r²SCAN", "starting_structure": "a guess, made by putting other elements into another crystal's structure, and relaxing or resizing it with learned potentials"}, "ground_state": {"method": "r²SCAN", "program": "dft", "energy_above_hull_meV_per_atom": 0, "magnetic_order": "none"}, "notes_on_the_results": {"notes": ["The conductivity would be 3% higher without four-phonon scattering, and 1% higher in the relaxation-time approximation.", "Our own correction for the longest sound waves, which phono3py's mesh samples poorly, gives 15% of the conductivity.", "The grains' walls are taken to scatter every phonon. The conductivity in grains includes 1.0 W/(m K) of tunnelling, which was calculated again with the walls' scattering added to the modes' widths.", "Tunnelling isn't calculated again for the mean values without four-phonon scattering and with one isotope of each element, but is held at 1.0 W/(m K).", "By the fitted force constants, the lowest optical mode at Γ is 83 cm⁻¹, with 45% of its kinetic energy on Sr and 38% on In; and the lowest mode of the waves that double the cell, at N, is 54 cm⁻¹, moving the atoms mostly across the wavevector, with 32% of its kinetic energy on Sr, 28% on In, 21% on Ge and 18% on O. A mode can be low because its atoms are heavy, so these shares needn't show which atom is held most loosely.", "A separate calculation of its harmonic spectrum, by frozen waves, found no imaginary mode at its own wavevectors."]}, "run_times": {"this_property": ["Drawing of randomly displaced supercells: 7 s on 4 vCPUs (Intel Xeon).", "r²SCAN single point, 22 runs: from 40 s (400 atoms, 1 k-point) to 4.5 min (400 atoms, 2 k-points) on 16 vCPUs, summing to 40 min.", "r²SCAN DFPT permittivity and Born charges with their ground state (80 atoms, 2×2×2 k-mesh, further k-points of its own for the field's response): 2.0 min on 16 vCPUs (Intel Xeon).", "phono3py and FourPhonon, phonon Boltzmann transport with three-phonon scattering and randomly sampled four-phonon processes, after a fit of force constants to given forces (80 atoms, 125 three-phonon q-points): 22 min on 32 vCPUs (AMD EPYC).", "Together these used 23 vCPU-hours."]}}